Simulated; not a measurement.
{"formula": "La2In2Sn", "space_group": "Cmcm", "property": "magnetic ground state among collinear orders", "method": {"name": "r²SCAN", "program": "dft", "known_error": "On metals with no moment on V to Ni or in an f shell in our tests, it told rightly whether a magnet has a net moment or is an antiferromagnet in 4 of 7, gave moments to 7 of 18 that have no magnetic order, and made weak magnets' moments several times too large. Its competing phases and elements may have used any of our builds. Put on one zero, their energies agreed within 0.13 meV per atom in nine of ten, but about one magnetic run in fifty ended in another state."}, "notes": ["The moments are spins alone, and a site's is that within a sphere whose radius is about 0.4 of its atom's shortest bond.", "A label such as La2 counts that element's sites, in the structure's order.", "The values with spin–orbit coupling rest on a further run, with no atom moved and the spins started along c. All the others leave it out.", "The polarisation is averaged over about 0.1 eV."], "caution": "Some of these results are doubtful; see the notes after them.", "structure": {"cell": {"a": 4.507, "b": 28.83, "c": 4.763}, "sites": [["La", "4c", 0, 0.0737, 0.25], ["La", "4c", 0, 0.704, 0.25], ["In", "4c", 0, 0.3815, 0.25], ["In", "4c", 0, 0.4766, 0.25], ["Sn", "4c", 0, 0.8204, 0.25]], "relaxed_in": "r²SCAN", "starting_structure": "a guess, made by putting other elements into a structure that a learned potential had relaxed, and scaling its cell"}, "values": {"magnetic_order": "ferromagnetic", "kind_of_order_is_decided_in_this_method": false, "net_moment_μB_per_formula_unit": 0.41, "magnetisation_T": 0.031, "site_moments_μB": {"La2": 0.14}, "spin_polarisation_at_fermi_level_percent": 11, "with_spin_orbit": {"net_spin_moment_μB_per_formula_unit": 0.37}, "without_it_on_the_same_k_points": {"net_spin_moment_μB_per_formula_unit": 0.37}, "list_of_orders": [{"order": "parallel spins", "energy_meV_per_magnetic_atom": -3.0}, {"order": "no moments", "energy_meV_per_magnetic_atom": 0}]}, "ground_state": {"method": "r²SCAN", "program": "dft", "energy_above_hull_meV_per_atom": 26}, "notes_on_the_results": {"notes": ["By their coarse meshes of k-points, the list's energies can be several meV off.", "The magnetic order is undecided, since a rougher run with opposed spins, which are slight within the atomic spheres, ended near or below parallel spins and wasn't followed up. The values are for the lowest of the other states. DFT often gives a metal weak moments that the real one lacks, so this one's may not be real.", "No state is clearly lower than this one, of those found from eight collinear starts. The list's distances and energies, per magnetic atom, are from rougher runs with fewer k-points, on the structure relaxed from parallel spins. With the two compared states relaxed and with the full k-points, the best other state lies 7.6 meV per magnetic atom higher. One rougher run, whose opposed spins are slight within the atomic spheres, ended 1.2 meV per magnetic atom above parallel spins, and isn't counted among the other states. So parallel spins may lead by less or not at all. The atoms that count as magnetic here are half of the La."]}}